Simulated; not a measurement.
{"formula": "V6InSb", "space_group": "Pm-3", "property": "altermagnetism and spin splitting", "method": {"name": "r²SCAN", "program": "dft", "known_error": "Its classing of a given order agreed with a second analysis for all 137 antiferromagnets in our tests, so it is as sure as the calculated order and structure."}, "notes": ["The values leave out spin–orbit coupling.", "The remaining notes are on the crystal's structure and ground state.", "r²SCAN can give a metal moments that are too large, or that the real one lacks, and can choose the wrong order.", "r²SCAN's large moments on V made several metals' volumes over 5% too large in our tests."], "caution": "The crystal's structure or ground state is in some doubt; see the notes after the results.", "values": {"is_altermagnet": false, "largest_spin_moment_within_a_sphere_μB": 1.5}, "structure": {"cell": {"a": 5.021}, "sites": [["V", "6f", 0.2518, 0, 0.5], ["In", "1a", 0, 0, 0], ["Sb", "1b", 0.5, 0.5, 0.5]], "relaxed_in": "r²SCAN", "starting_structure": "a guess, made by putting other elements into a known structure and scaling its cell"}, "ground_state": {"method": "r²SCAN", "program": "dft", "energy_above_hull_meV_per_atom": 38, "magnetic_order": "antiferromagnetic"}, "notes_on_the_results": {"notes": ["In the calculated order, spins are opposed in all of the V–V pairs at 2.49 Å and in all at 2.53 Å. The real crystal's pattern can be another.", "It isn't an altermagnet, since an inversion takes one spin's atoms to the other's, which makes the two spins' bands the same at every k-point. None of the orders that were searched is one.", "The remaining notes are on the crystal's structure and ground state.", "In its magnetic order, a distortion strains the crystal by up to 0.3% and shifts atoms by up to 0.04 Å, which is averaged out in the structure that is given."]}}